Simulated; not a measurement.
{"material": "amorphous As₅₂Te₄₈", "family": "chalcogenide glasses", "design": {"Ge": 0, "As": 52, "Sb": 0, "Si": 0, "Ga": 0, "chalcogens": {"Te": 100}}, "nominal_atomic_percent": {"As": 52, "Te": 48.0}, "method": "One small cell of this glass, which a learned potential quenched from the melt. r²SCAN-D3 in the DFT code relaxed the atoms without spin, in a cell whose volume the potential had set, and HSE06 was run on the result. A gap lies between a cell's highest filled and lowest empty levels at Γ. The gap without tail states leaves about four orbitals per hundred atoms out of each band. The formation energy is from the elements' crystals, with no correction. The quench is many orders of magnitude faster than any real melt's, and the glass has no hydrogen or pores, so a deposited film may be denser or lighter. This composition may crystallise or unmix when it is really melted. In tests r²SCAN-D3 lowered the potential's resting cells by 20 to 75 meV/atom, so the potential's structures are approximate.", "check_against_measurements": "None of these values has been checked against measurements.", "atoms_in_the_cell": {"As": 42, "Te": 39}, "shows_crystalline_order": false, "formation_energy_ev_per_atom": 0.106, "r2scan_gap_ev": 0.268, "r2scan_gap_without_tail_states_ev": 1.097, "hse06_gap_ev": 0.448, "hse06_gap_without_tail_states_ev": 1.424, "relaxation": {"converged": true, "steps": 27, "energy_change_ev": -2.997, "largest_force_left_ev_per_angstrom": 0.047}, "structure_from_the_learned_potential": {"cubic_cell_side_angstrom": 13.644, "positions_angstrom": {"As": [[6.714, 8.068, 3.881], [8.073, 10.388, 9.37], [8.51, 8.421, 1.299], [5.556, 13.575, 12.706], [0.218, 0.401, 7.682], [7.983, 2.46, 11.557], [9.359, 3.259, 9.618], [2.995, 12.027, 5.755], [10.148, 2.661, 1.922], [5.185, 12.841, 4.95], [12.937, 12.136, 8.994], [1.05, 8.645, 9.219], [2.114, 1.985, 4.869], [7.534, 0.366, 0.521], [11.009, 8.79, 7.52], [0.85, 10.661, 7.789], [6.756, 0.508, 10.585], [9.898, 9.617, 13.209], [1.932, 8.699, 12.769], [13.395, 9.484, 1.91], [10.925, 0.634, 5.129], [9.808, 5.11, 2.307], [11.23, 11.76, 4.518], [0.897, 3.157, 1.03], [12.322, 11.613, 12.478], [9.102, 5.084, 4.713], [0.757, 1.915, 9.581], [4.473, 2.081, 13.336], [12.415, 9.219, 13.243], [8.791, 7.554, 5.133], [13.099, 4.673, 4.386], [10.015, 11.021, 7.881], [13.056, 9.432, 6.184], [11.86, 1.812, 7.157], [12.213, 5.749, 2.311], [6.226, 5.667, 3.445], [7.545, 1.222, 7.102], [5.341, 8.116, 6.007], [7.153, 12.181, 2.172], [4.799, 2.973, 9.202], [4.183, 10.288, 2.293], [4.721, 12.715, 2.51]], "Te": [[2.695, 11.023, 0.18], [6.751, 10.225, 0.442], [11.411, 2.665, 13.212], [12.35, 2.187, 3.428], [7.42, 6.438, 13.54], [9.975, 0.802, 8.705], [7.623, 3.787, 7.721], [12.885, 12.965, 1.015], [7.489, 7.452, 7.428], [4.449, 5.716, 5.376], [10.409, 12.062, 2.04], [10.88, 5.289, 12.438], [0.792, 7.314, 6.968], [2.12, 0.871, 0.462], [9.255, 8.039, 11.197], [4.916, 6.307, 1.206], [5.947, 4.104, 11.353], [3.3, 5.137, 8.917], [1.443, 13.224, 4.008], [6.189, 2.281, 1.711], [1.075, 3.901, 7.86], [3.194, 0.994, 9.984], [1.904, 4.301, 12.471], [8.454, 1.49, 4.64], [6.242, 11.616, 7.779], [4.097, 8.576, 9.252], [8.585, 12.304, 11.141], [11.959, 8.674, 9.957], [2.651, 3.757, 2.937], [8.874, 11.14, 5.538], [1.522, 7.558, 1.465], [2.79, 9.699, 4.511], [13.504, 5.912, 11.554], [4.121, 11.385, 9.569], [11.29, 5.238, 6.182], [4.677, 1.687, 5.654], [11.573, 8.131, 3.233], [0.895, 12.049, 11.124], [4.253, 7.746, 11.939]]}}, "structure_relaxed_by_dft": {"cubic_cell_side_angstrom": 13.644, "positions_angstrom": {"As": [[6.366, 8.155, 4.122], [8.465, 10.765, 9.195], [8.576, 8.973, 1.359], [5.627, 0.145, 12.474], [0.646, 0.314, 7.954], [8.176, 2.636, 11.277], [9.431, 3.531, 9.282], [3.024, 12.029, 5.847], [10.074, 2.488, 1.788], [5.199, 12.68, 4.925], [13.076, 12.03, 8.999], [0.708, 8.358, 9.14], [1.229, 1.705, 4.971], [7.486, 0.604, 0.427], [10.908, 8.847, 7.301], [0.853, 10.426, 7.79], [6.885, 0.751, 10.371], [9.856, 9.981, 13.129], [2.239, 8.477, 13.11], [13.304, 9.405, 1.807], [10.84, 0.722, 5.214], [9.59, 4.851, 2.207], [11.156, 12.028, 4.206], [0.987, 2.99, 1.156], [12.401, 11.611, 12.345], [8.591, 4.837, 4.526], [0.912, 1.738, 9.98], [4.472, 2.246, 13.071], [12.326, 9.235, 13.142], [8.636, 7.402, 4.928], [12.69, 4.572, 4.361], [10.253, 11.219, 7.489], [12.974, 9.484, 6.073], [12.609, 1.946, 7.176], [11.934, 5.561, 2.214], [5.871, 5.801, 3.498], [7.385, 1.343, 6.706], [5.325, 7.897, 6.389], [7.086, 12.357, 1.987], [4.696, 3.488, 9.22], [4.271, 10.299, 2.313], [4.67, 12.754, 2.52]], "Te": [[2.661, 10.959, 0.311], [6.715, 10.514, 0.16], [11.665, 2.419, 13.214], [12.359, 2.027, 3.399], [8.379, 6.721, 13.64], [10.693, 1.278, 8.888], [7.505, 3.852, 7.423], [12.918, 12.935, 0.918], [7.768, 7.497, 7.412], [4.427, 5.487, 5.694], [10.287, 12.284, 1.737], [11.226, 4.673, 11.745], [0.662, 7.315, 6.706], [2.143, 0.875, 0.204], [8.576, 8.327, 11.347], [4.231, 5.679, 1.479], [6.161, 4.277, 11.326], [2.944, 5.321, 9.757], [1.297, 12.917, 4.061], [6.007, 2.433, 1.589], [0.712, 3.792, 8.312], [3.497, 1.248, 10.053], [1.804, 4.334, 12.592], [8.481, 1.424, 4.252], [6.363, 11.526, 7.808], [4.276, 8.434, 9.922], [8.814, 12.741, 10.95], [11.784, 8.412, 9.737], [2.481, 3.354, 3.34], [8.875, 11.199, 5.22], [1.625, 7.504, 1.837], [2.902, 9.747, 4.55], [13.489, 6.229, 12.39], [4.528, 11.214, 9.839], [10.776, 4.775, 6.051], [4.991, 1.582, 5.621], [11.596, 7.957, 3.176], [1.027, 11.888, 11.087], [4.657, 7.538, 12.65]]}}, "run_times": ["a learned potential's quench at 0.5 K/ps in LAMMPS, 4 melts to a run, 4 runs (400 atoms): 5,755 to 6,341 s each on 4 vCPUs (AMD EPYC).", "a learned potential's quench of 6 small cells in LAMMPS (81 atoms): 213 s on 4 vCPUs (AMD EPYC).", "r²SCAN-D3 relaxation, 6 runs (80 to 81 atoms): 143 to 924 s each on 16 vCPUs (AMD EPYC, Intel Xeon).", "r²SCAN-D3 single point, 6 runs (80 to 81 atoms): 12 to 24 s each on 16 vCPUs (Intel Xeon).", "HSE06 single point, 6 runs (80 to 81 atoms): 33 to 65 s each on 16 vCPUs (AMD EPYC, Intel Xeon)."]}